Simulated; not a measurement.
{"formula": "Li2MnGeSe4", "space_group": "Pc", "property": "Bader charges", "method": {"name": "r²SCAN, with Bader's analysis of the density", "program": "our DFT code", "known_error": "In our tests on over 100 crystals, our DFT code's and VASP's mean charges of an element differed by 0.01 e in the median, and by about 0.3 e at most, in perchlorates, where our DFT code's match a calculation with all the electrons."}, "notes": ["A Bader charge is not an oxidation state: in a salt it's usually smaller, and in an alloy it also counts how the atoms share the space.", "Our own script averages the atoms' charges, and gives any maximum of the density on a bond between two like atoms of a non-metal or metalloid to those atoms.", "The remaining notes are on the crystal's structure and ground state.", "r²SCAN can choose the wrong magnetic order, or give one to a crystal that really has none."], "caution": "The crystal's structure or ground state is in some doubt; see the notes after the results.", "structure": {"cell": {"a": 6.658, "b": 7.01, "c": 10.612, "beta": 128.58}, "sites": [["Li", "2a", 0, 0.1527, 0], ["Li", "2a", 0.2495, 0.3255, 0.7569], ["Mn", "2a", 0.7392, 0.3226, 0.2474], ["Ge", "2a", 0.4936, 0.1763, 0.5008], ["Se", "2a", 0.1395, 0.186, 0.5023], ["Se", "2a", 0.3746, 0.3284, 0.2641], ["Se", "2a", 0.6138, 0.1411, 0.0013], ["Se", "2a", 0.8453, 0.3323, 0.7354]], "relaxed_in": "r²SCAN", "starting_structure": "a guess, made by putting other elements into another crystal's structure, and relaxing or resizing it with learned potentials"}, "values": {"mean_charges_e": {"Li": 0.88, "Mn": 1.14, "Ge": 1.09, "Se": -1.0}, "mean_basin_volumes_Å3": {"Li": 3.9, "Mn": 15.6, "Ge": 15.7, "Se": 38.6}}, "ground_state": {"method": "r²SCAN", "program": "our DFT code", "energy_above_hull_meV_per_atom": 0, "magnetic_order": "antiferromagnetic"}, "notes_on_the_results": {"notes": ["The remaining notes are on the crystal's structure and ground state.", "Without a U, the gap in r²SCAN of a compound with moments on an open d shell can be several times too narrow."]}, "run_times": {"this_property": ["Our DFT code, r²SCAN single point with Bader charges (32 atoms, 60 k-points, spin-polarised): 3.5 min on 16 vCPUs (Intel Xeon)."]}}